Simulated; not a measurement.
{"material": "Pm-3m CoAl(100) on R-3m LiCoO₂(10-14)", "family": "metals on semiconductors and insulators", "design": {"substrate": "LiCoO2", "film": "CoAl", "fit": 1}, "method": "One abrupt interface between two stoichiometric slabs in vacuum, at 0 K, with the film strained to the substrate. Indices are on the axes of each space group's standard setting. Each crystal was relaxed beforehand in r²SCAN+rVV10 in VASP. The learned potential PET-MAD ranked its faces and endings, and with D3 chose the arrangement, and but for magnetic metals and some other magnets set the film's thinning and inner displacements and each slab's far face, which DFT holds as they are. r²SCAN+rVV10 in our DFT code (PAW, 480 eV, dipole correction) relaxed up to 6 Å on each side of the interface, and the same atoms of each slab alone, for up to three pairs of endings. The values are those of the pair with the highest work of separation less the cost of its two cuts, which is the potential's less what the bare slabs gain in DFT. Band edges are those of the unstrained bulk crystals in HSE06, plus any spin–orbit shift from r²SCAN in VASP, lined up by the atoms' potentials in each slab's middle, and followed to the interface along any field there.", "check_against_measurements": {"summary": "The barriers were compared with published measurements on 249 pairs, whatever face was measured and with a pair's two barriers related by its measured gap, and were 0.45 eV off for electrons and 0.53 for holes (root mean square), with the largest misses on wide gaps. Their differences between two substrates under one metal beat predicting none, though for electrons only narrowly without the gaps of over 5 eV, but those between two metals on one substrate didn't: they were 0.44 eV off against 0.38, though 70% of those measured at 0.2 eV or more had the right sign. The works were compared with those of 62 pairs, mostly from liquid drops on ceramics or glass and then raised by 28% (the median by which the solid metals' calculated surface energies exceed their liquids' measured surface tensions), and were 0.76 J/m² too high on average, most of all on nitrides, SiC and diamond, and their differences were worse than predicting none (1.04 against 0.54 J/m²). The dipole is unchecked. Where two metals' barriers were calculated to differ by 0.65 eV or more, the measured difference was typically a third of that, so a ranking of metals is the calculation's, and may not hold in real contacts. The 25 electron barriers that were calculated at 0.6 eV or less, with 1.5 eV or more for holes, were 0.5 eV too low on average. About a fifth of the library was added after this comparison: most of its magnets, ordered alloys and semimetals, every crystal of over 24 atoms, and those with Pr, Nd or a noble gas. Eleven electron barriers with those metals, seven of them Cr's, were then 0.77 eV off, or 0.43 without Cr on BN, which was 2.2 eV too low. Three more were stopped unfinished.", "properties": {"electron barrier": {"bar": "missed, with an error in a change of substrate of 0.63 eV, against a bar of 0.40 and 1.31 for predicting no change", "least_change_taken_as_resolved": "0.65 eV"}, "hole barrier": {"bar": "missed, with an error in a change of substrate of 0.80 eV, against a bar of 0.40 and 1.71 for predicting no change", "least_change_taken_as_resolved": "0.8 eV"}}, "failed": {"a barrier's change between two metals on one substrate": "an error of 0.44 eV, against a bar of 0.40 and 0.38 for predicting no change", "work of separation": "an error in a change of 1.04 J/m², against a bar of 0.45 and 0.54 for predicting no change"}}, "known_limit": "Against measurements of liquid metals on crystals with a gap, this method's works of separation did worse than predicting no change. They are those of ideal, clean faces, and can be many times the measured ones, above all on diamond, SiC and nitrides. Our DFT code often warns that a k-mesh, which is shifted off Γ, lacks the crystal's symmetry. For 107 bulk crystals with that warning, the HSE06 gaps were within 0.1 eV of VASP's. Its effect on the slabs is untested.", "warnings": ["LiCoO₂ is taken to have no magnetic order, and so has no spin here, whether or not r²SCAN would give it a moment.", "Nothing tests how far the two crystals would react in time, or whether this interface could be grown. Other faces, endings or oxygen contents can give very different values."], "substrate": {"formula": "LiCoO2", "space_group": "R-3m", "lattice_lengths_A": [2.803, 2.803, 13.86], "face": "(10-14)", "cells_in_the_ending": 1, "outer_planes_before_relaxing": "LiCoO₂, LiCoO₂ at 2.1 Å", "on_the_relaxed_bare_face": "each element's outermost atom lies at a depth of 0.0 Å for O, 0.0 Å for Li and 0.1 Å for Co", "hse06_gap_eV": 4.25, "r2scan_rvv10_gap_without_spin_orbit_coupling_eV": 1.92, "spin_orbit_coupling_included": false, "bare_ionisation_energy_eV": 6.39, "bare_electron_affinity_eV": 2.13}, "film": {"formula": "CoAl", "space_group": "Pm-3m", "lattice_lengths_A": [2.817, 2.817, 2.817], "face": "(100)", "cells_in_the_ending": 1, "outer_planes_before_relaxing": "Co, Al at 1.4 Å, Co at 2.8 Å", "on_the_relaxed_bare_face": "each element's outermost atom lies at a depth of 0.0 Å for Co and 1.3 Å for Al", "note": "The lattice lengths are the unstrained crystal's, and the bare levels the strained film's.", "bare_work_function_eV": 4.31}, "fit": "2 cells of CoAl(100) on 1 of LiCoO₂(10-14), with [010] along [1-210], in 15.8 Å² and 56 atoms; the film is strained by +0.1% and −0.5% in the plane and +0.3% along its normal", "values": {"electron_barrier_eV": 1.19, "hole_barrier_eV": 3.07, "work_of_separation_J_per_m2": 4.16, "shortest_distance_across_A": 1.84, "interface_dipole_eV": 0.99}, "standard_errors": {}, "definitions": {"electron_barrier_eV": "The substrate's conduction edge less the Fermi level.", "hole_barrier_eV": "The Fermi level less the substrate's valence edge.", "work_of_separation_J_per_m2": "The energy to part the interface into two relaxed slabs, with the film still strained.", "shortest_distance_across_A": "The shortest distance between an atom of the substrate and one of the film.", "interface_dipole_eV": "How far joining raises the film's levels against the substrate's, from where a common vacuum level puts them."}, "search": ["the learned potential PET-MAD, with D3's dispersion, relaxed 32 placings of 2 pairs of endings, and has a work of separation of 4.26 J/m² for this one", "LiCoO₂ ends, before relaxing and in one cell of its face, in LiCoO₂, LiCoO₂ at 2.1 Å", "CoAl ends, before relaxing and in one cell of its face, in Co, Al at 1.4 Å, Co at 2.8 Å"], "other_endings": ["in the same DFT with CoAl ending in Al, Co at 1.4 Å, Al at 2.8 Å, which ranks 0.20 J/m² behind: electron barrier 0.83 eV, hole barrier 3.42 eV, dipole +1.10 eV and work of separation 3.94 J/m², with a bare work function of 4.06 eV for CoAl and Al–O nearest across (its joined cell's furthest atom, of Li, moved 0.21 Å; less sure, for a field in a slab)"], "bonding": "shortest distance across 1.84 Å (Co–O, the film's atom first); contacts within 1.17 times their covalent radii and 0.7 Å of both atoms' shortest: Co–O 12.6 per nm² at 1.84–1.89 Å", "structure": {"cell_A": [[2.803, 0.0, 0.0], [0.0, 5.641, 0.0], [0.0, 0.0, 44.8]], "symbols": "O Li Co O O Li Co O O Li Co O O Li Co O O Li Co O O Li Co O O Li Co O O Li Co O O Li Co O Al Co Al Co Al Co Al Co Al Co Al Co Al Co Al Co Al Co Al Co", "substrate_atoms": 36, "positions_from_the_learned_potential_A": [[1.4, 1.71, 7.22], [0.0, 0.21, 7.22], [0.0, 2.95, 7.33], [1.4, 4.27, 7.34], [0.0, 3.08, 9.15], [1.4, 1.5, 9.23], [1.4, 4.37, 9.26], [0.0, 0.01, 9.36], [1.4, 4.44, 11.19], [0.0, 2.92, 11.26], [0.0, 0.1, 11.26], [1.4, 1.4, 11.34], [0.0, 0.2, 13.18], [1.4, 4.32, 13.25], [1.4, 1.5, 13.25], [2.8, 2.8, 13.33], [1.4, 1.59, 15.16], [0.0, 0.07, 15.24], [0.0, 2.89, 15.24], [1.4, 4.19, 15.32], [0.0, 2.98, 17.15], [1.4, 1.46, 17.23], [1.4, 4.28, 17.23], [2.8, 5.58, 17.31], [1.4, 4.37, 19.14], [2.8, 2.84, 19.19], [0.0, 0.03, 19.22], [1.4, 1.33, 19.32], [0.0, 0.11, 21.13], [1.4, 4.23, 21.16], [1.4, 1.41, 21.21], [0.0, 2.7, 21.3], [1.41, 1.54, 23.17], [0.0, 5.59, 23.14], [0.0, 2.86, 23.2], [1.4, 4.13, 23.2], [2.8, 5.6, 37.58], [1.4, 1.37, 36.25], [2.8, 5.6, 34.8], [1.4, 1.37, 33.4], [2.8, 5.6, 32.0], [1.4, 1.37, 30.59], [2.8, 5.6, 29.18], [1.4, 1.36, 27.79], [2.8, 5.6, 26.35], [1.4, 1.37, 25.04], [2.8, 2.78, 37.58], [1.4, 4.19, 36.25], [2.8, 2.78, 34.8], [1.4, 4.19, 33.4], [2.8, 2.78, 32.0], [1.4, 4.19, 30.59], [2.8, 2.78, 29.18], [1.4, 4.19, 27.78], [2.8, 2.78, 26.37], [1.4, 4.18, 25.05]], "relaxed_positions_A": [[1.4, 1.71, 7.22], [0.0, 0.21, 7.22], [0.0, 2.95, 7.33], [1.4, 4.27, 7.34], [0.0, 3.08, 9.15], [1.4, 1.5, 9.23], [1.4, 4.37, 9.26], [0.0, 0.01, 9.36], [1.4, 4.44, 11.19], [0.0, 2.92, 11.26], [0.0, 0.1, 11.26], [1.4, 1.4, 11.34], [0.0, 0.2, 13.18], [1.4, 4.32, 13.25], [1.4, 1.5, 13.25], [2.8, 2.8, 13.33], [1.4, 1.59, 15.16], [0.0, 0.07, 15.24], [0.0, 2.89, 15.24], [1.4, 4.19, 15.32], [0.0, 2.98, 17.15], [1.4, 1.46, 17.23], [1.4, 4.28, 17.23], [2.8, 5.58, 17.31], [1.4, 4.38, 19.14], [2.8, 2.85, 19.22], [-0.0, 0.03, 19.22], [1.4, 1.32, 19.3], [-0.0, 0.12, 21.13], [1.4, 4.22, 21.19], [1.4, 1.42, 21.21], [-0.0, 2.71, 21.27], [1.4, 1.54, 23.16], [-0.0, 5.59, 23.15], [-0.0, 2.86, 23.21], [1.4, 4.14, 23.22], [2.8, 5.61, 37.62], [1.4, 1.38, 36.29], [2.8, 5.61, 34.84], [1.4, 1.38, 33.45], [2.8, 5.61, 32.04], [1.4, 1.38, 30.63], [2.8, 5.61, 29.21], [1.4, 1.38, 27.82], [2.8, 5.62, 26.38], [1.4, 1.38, 25.05], [2.8, 2.79, 37.62], [1.4, 4.2, 36.29], [2.8, 2.79, 34.84], [1.4, 4.2, 33.45], [2.8, 2.79, 32.04], [1.4, 4.2, 30.63], [2.8, 2.79, 29.21], [1.4, 4.2, 27.82], [2.8, 2.79, 26.39], [1.4, 4.2, 25.06]], "largest_force_eV_per_A": 0.037}, "run_times": ["structure search with the learned potential PET-MAD and D3 (56 atoms): 90 s on 16 vCPUs (AMD EPYC).", "r²SCAN+rVV10 potentials and edges of a bulk crystal in our DFT code (4 atoms): 6 s on 16 vCPUs (AMD EPYC).", "HSE06 band edges of a bulk crystal in our DFT code (4 atoms): 6 s on 16 vCPUs (AMD EPYC).", "r²SCAN+rVV10 relaxation of a slab in our DFT code, 5 runs (20 to 56 atoms): 25 to 258 s each on 16 vCPUs (AMD EPYC, Intel Xeon).", "r²SCAN+rVV10 single point of a slab in our DFT code, 5 runs (20 to 56 atoms): 24 to 142 s each on 16 vCPUs (AMD EPYC, Intel Xeon)."]}